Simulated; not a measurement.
{"title": "Ordered monolayers of R–PO(OH)₂ (R = ethyl) on bare Rh(111)", "method": "Plane-wave PAW DFT in VASP 6.6.1, at 0 K with no vibrations. rev-vdW-DF2 relaxed the structures, and r²SCAN+rVV10, optB88-vdW and BEEF-vdW are single points on those. The three vdW-DFs use VASP's recommended PAW datasets at 500 eV, and r²SCAN+rVV10 harder ones at 600 eV. The single points have real-space projectors, a dipole correction and on a metal a finer mesh of k-points than the relaxations. Smearing is Gaussian, of 0.15 eV on a metal and otherwise 0.03, and energies are extrapolated to none. At each density, rigid molecules with extended chains were packed from random starts, the learned potential PET-MAD-S with D3 relaxed and varied the best of those, and DFT relaxed the lowest few. The free molecule is the lowest of up to four conformers, with its chain extended. A second search on the potential began from the lowest arrangements of the heads and their protons that it had found with ethyl tails.", "known_errors": "This kind of calculation missed our marks against measured monolayers, each of which was compared at its measured density, or else at the one with the lowest energy per molecule. For 33 layers the change of work function was off by 0.5 to 0.6 eV (69 to 87%, by the functional), mostly too negative, which is about as poor as guessing one value. Only 8 of those were measured from a clean face, and there rev-vdW-DF2 was off by 0.4 eV (56%). The tilts of 22 were off by 23° (109%), mostly too large. The thicknesses of 13 were off by 18%, and the densities of 18 by 19%, both mostly too small. The energies are unchecked. A second, harder search of 55 random layers found a packing over 0.1 eV lower for 3 of them, by up to 0.3 eV (16%). It moved their changes of work function, which depend strongly on the packing, by about 0.14 eV (12%) on average, and by up to 1.6 eV. Finer k-points moved 16 layers' energies by at most 0.02 eV (0.3% on average). The layer is a perfect crystal with at most three molecules in its cell, on a flat face. So small a cell can space the heads unevenly, which overstates a layer's crowding. A real layer has disordered chains, domains and pinholes, and may rebuild the face, as thiolates do on Cu, Ag and Au by binding adatoms. The search started from the stated form of the head, with acidic protons free to move, so another form may be lower. No barrier to forming the layer, or to its falling apart, was calculated. The energies leave out the entropy that a gas loses on binding, and any solvent, so they don't by themselves say which density forms. ", "face": {"name": "bare Rh(111)", "made": "The slab was cut from the bulk crystal, with 4 atomic layers. The lowest 2 are held at the bulk's places. It keeps the lattice constants of r²SCAN+rVV10, and was relaxed again in each layer's own cell.", "caveat": "In r²SCAN+rVV10 this slab is slightly lower with weak magnetic moments, which are probably an artefact of the functional."}, "molecule": {"formula": "C₂H₇O₃P", "smiles": "OP(=O)(O)CC", "R": "ethyl"}, "equation": "R–PO(OH)₂ → RPO₃H* + ½ H₂", "notation": "* marks what is on the face, and a negative energy is downhill from the clean face and the gas. A tilt is from the face's normal, and the thickness runs from the clean face's highest atom to each molecule's highest, both other than H, and is averaged over the cell's molecules. The change of work function is that of the vacuum level over the face, against that under the slab.", "layers": [{"molecules_per_nm²": 4.6, "area_per_molecule_Å²": 21.7, "molecules_in_the_cell": 2, "k_points": "5×9", "energy_of_the_equation_per_molecule_eV": {"rev-vdW-DF2": -1.55, "r²SCAN+rVV10": -1.89, "optB88-vdW": -1.72, "BEEF-vdW": -0.9}, "energy_per_area_in_rev-vdW-DF2_eV_per_nm²": -7.1, "change_of_work_function_eV": {"rev-vdW-DF2": -2.41, "r²SCAN+rVV10": -2.3, "optB88-vdW": -2.36, "BEEF-vdW": -2.17}, "work_function_of_the_clean_slab_eV": {"rev-vdW-DF2": 5.46, "r²SCAN+rVV10": 5.25, "optB88-vdW": 5.47, "BEEF-vdW": 5.36}, "thickness_Å": 4.9, "each_molecule's_bonds_to_the_face_Å": ["O–Rh 2.12, O–Rh 2.15, O–Rh 2.40", "O–Rh 2.15, O–Rh 2.21, O–Rh 2.46"], "packings_relaxed_with_the_potential": 240, "DFT's_other_packings_above_it_eV_per_molecule": [0.01, 0.03]}, {"molecules_per_nm²": 4.02, "area_per_molecule_Å²": 24.9, "molecules_in_the_cell": 1, "k_points": "8×9", "energy_of_the_equation_per_molecule_eV": {"rev-vdW-DF2": -1.62, "r²SCAN+rVV10": -1.91, "optB88-vdW": -1.81, "BEEF-vdW": -1.08}, "energy_per_area_in_rev-vdW-DF2_eV_per_nm²": -6.5, "change_of_work_function_eV": {"rev-vdW-DF2": -1.62, "r²SCAN+rVV10": -1.53, "optB88-vdW": -1.57, "BEEF-vdW": -1.41}, "work_function_of_the_clean_slab_eV": {"rev-vdW-DF2": 5.45, "r²SCAN+rVV10": 5.25, "optB88-vdW": 5.46, "BEEF-vdW": 5.37}, "thickness_Å": 4.5, "each_molecule's_bonds_to_the_face_Å": ["O–Rh 2.10, O–Rh 2.14"], "packings_relaxed_with_the_potential": 209, "DFT's_other_packings_above_it_eV_per_molecule": [0.06, 0.08, 0.19]}, {"molecules_per_nm²": 3.22, "area_per_molecule_Å²": 31.1, "molecules_in_the_cell": 1, "k_points": "6×9", "energy_of_the_equation_per_molecule_eV": {"rev-vdW-DF2": -1.6, "r²SCAN+rVV10": -1.87, "optB88-vdW": -1.77, "BEEF-vdW": -1.1}, "energy_per_area_in_rev-vdW-DF2_eV_per_nm²": -5.1, "change_of_work_function_eV": {"rev-vdW-DF2": -1.48, "r²SCAN+rVV10": -1.41, "optB88-vdW": -1.45, "BEEF-vdW": -1.28}, "work_function_of_the_clean_slab_eV": {"rev-vdW-DF2": 5.46, "r²SCAN+rVV10": 5.25, "optB88-vdW": 5.47, "BEEF-vdW": 5.37}, "thickness_Å": 4.5, "each_molecule's_bonds_to_the_face_Å": ["O–Rh 2.10, O–Rh 2.14"], "packings_relaxed_with_the_potential": 198, "DFT's_other_packings_above_it_eV_per_molecule": [0.06, 0.09]}], "between_the_densities": {"molecules_per_nm²_with_the_lowest_energy_per_molecule": {"rev-vdW-DF2": 4.02, "r²SCAN+rVV10": 4.02, "optB88-vdW": 4.02, "BEEF-vdW": 3.22}, "one_density_is_within_0.05_eV_of_the_lowest_in_every_method": true, "energy_of_each_added_molecule_eV": {"from 3.22 to 4.02 per nm²": {"rev-vdW-DF2": -1.7, "r²SCAN+rVV10": -2.0, "optB88-vdW": -2.0, "BEEF-vdW": -1.0}, "from 4.02 to 4.60 per nm²": {"rev-vdW-DF2": -1.0, "r²SCAN+rVV10": -1.8, "optB88-vdW": -1.1, "BEEF-vdW": 0.4}}, "note": "An added molecule's energy is a small difference between two layers, which magnifies their errors several times."}, "structure_of_one_layer": {"molecules_per_nm²": 4.6, "cell_Å": [[-6.696, -6.959, 0.0], [4.018, -2.32, 0.0], [0.0, 0.0, 30.0]], "atoms_Å": ["Rh 2.68 -3.09 1.00 held", "Rh 0.00 -1.55 3.19 held", "Rh 1.35 -2.32 5.36", "Rh 2.66 -3.12 7.54", "Rh 0.00 -3.09 1.00 held", "Rh 1.34 -3.87 3.19 held", "Rh -1.34 -2.32 5.35", "Rh -0.00 -3.10 7.47", "Rh -2.68 -7.73 1.00 held", "Rh -5.36 -6.19 3.19 held", "Rh -4.02 -6.95 5.38", "Rh -2.67 -7.73 7.53", "Rh 1.34 -0.77 1.00 held", "Rh 2.68 -1.55 3.19 held", "Rh 0.00 0.00 5.36", "Rh 1.34 -0.79 7.53", "Rh -1.34 -5.41 1.00 held", "Rh 0.00 -6.19 3.19 held", "Rh -2.68 -4.64 5.36", "Rh -1.33 -5.40 7.55", "Rh -4.02 -5.41 1.00 held", "Rh -2.68 -6.19 3.19 held", "Rh -1.34 -6.95 5.40", "Rh -4.02 -5.42 7.57", "Rh -2.68 -3.09 1.00 held", "Rh -1.34 -3.87 3.19 held", "Rh -0.00 -4.64 5.34", "Rh -2.67 -3.07 7.53", "O -5.39 -7.73 9.68", "P -6.74 -7.23 10.21", "O -7.97 -7.93 9.66", "O -6.84 -5.65 9.92", "C -6.71 -7.47 12.00", "C -6.74 -8.96 12.34", "H -7.82 -5.35 9.95", "H -7.58 -6.94 12.43", "H -5.81 -6.97 12.39", "H -7.69 -9.39 11.97", "H -6.67 -9.13 13.42", "H -5.92 -9.50 11.84", "O -1.34 -5.11 9.74", "P -2.71 -4.69 10.28", "O -3.91 -5.45 9.72", "O -2.87 -3.13 9.98", "C -2.69 -4.83 12.09", "C -2.69 -6.26 12.62", "H -3.87 -2.87 10.00", "H -3.57 -4.26 12.46", "H -1.80 -4.29 12.43", "H -3.63 -6.78 12.35", "H -2.60 -6.28 13.71", "H -1.87 -6.84 12.18"]}, "run_times": ["rev-vdW-DF2 relaxation of a molecule in VASP, with the learned potential PET-MAD-S choosing the steps, 4 runs (13 atoms): 267 to 463 s each on 32 vCPUs (AMD EPYC, Intel Xeon).", "single points of a molecule in VASP, in rev-vdW-DF2, optB88-vdW, BEEF-vdW (13 atoms): 203 s on 32 vCPUs (Intel Xeon).", "single points of a molecule in VASP, in r²SCAN+rVV10 (13 atoms): 279 s on 32 vCPUs (AMD EPYC).", "rev-vdW-DF2 relaxation of a molecule in VASP, with the learned potential PET-MAD-S choosing the steps (2 atoms): 160 s on 8 vCPUs (AMD EPYC).", "single points of a molecule in VASP, in rev-vdW-DF2, optB88-vdW, BEEF-vdW (2 atoms): 206 s on 8 vCPUs (AMD EPYC).", "single points of a molecule in VASP, in r²SCAN+rVV10 (2 atoms): 183 s on 8 vCPUs (AMD EPYC).", "search over packings with the learned potential PET-MAD-S and D3, 5 runs (52 atoms): 280 to 423 s each on 32 vCPUs (AMD EPYC, Intel Xeon).", "rev-vdW-DF2 relaxation in VASP, with the learned potential PET-MAD-S choosing the steps, 3 runs (52 atoms): 1,076 to 2,472 s each on 32 vCPUs (AMD EPYC).", "rev-vdW-DF2 relaxation in VASP, with the learned potential PET-MAD-S choosing the steps, 14 runs (16 to 32 atoms): 691 to 2,282 s each on 16 vCPUs (AMD EPYC, Intel Xeon).", "single points in VASP, in rev-vdW-DF2, optB88-vdW, BEEF-vdW (52 atoms): 4,045 s on 32 vCPUs (AMD EPYC).", "single points in VASP, in r²SCAN+rVV10, 6 runs (16 to 52 atoms): 2,328 to 7,313 s each on 32 vCPUs (AMD EPYC, Intel Xeon).", "single points in VASP, in rev-vdW-DF2, with spin (52 atoms): 1,299 s on 32 vCPUs (Intel Xeon).", "single points in VASP, in rev-vdW-DF2, optB88-vdW, BEEF-vdW, 7 runs (16 to 32 atoms): 1,774 to 4,579 s each on 16 vCPUs (AMD EPYC, Intel Xeon).", "search over packings with the learned potential PET-MAD-S and D3, 10 runs (28 to 32 atoms): 192 to 290 s each on 16 vCPUs (AMD EPYC, Intel Xeon).", "single points in VASP, in rev-vdW-DF2, with spin, 2 runs (28 to 32 atoms): 906 to 1,224 s each on 16 vCPUs (AMD EPYC)."]}